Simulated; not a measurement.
{"formula": "Sr3CaBi2O9", "space_group": "P-1", "property": "elastic stiffness", "method": {"name": "r²SCAN, from the stresses under strains of about 1% with the atoms relaxed, at 0 K", "program": "dft", "known_error": "In our tests of r²SCAN on semiconductors and insulators without moments, the bulk modulus was typically 6% from the measured one (167 crystals), and the shear modulus 4%, mostly too high (57)."}, "notes": ["The constants are the independent ones, in Voigt's notation, with x along a and y in the plane of a and b.", "The first three moduli are a polycrystal's, as Hill's means of Reuss's and Voigt's bounds, and they give the sound speeds and the Debye temperature. The hydrostatic bulk modulus is a single crystal's, in the limit of zero pressure. The minimum conductivity is Cahill's estimate of what vibrations alone would carry in the same solid fully disordered, at high temperature, and isn't the crystal's.", "An elastically stable crystal can still have unstable vibrations.", "The values leave out spin–orbit coupling.", "The remaining notes are on the crystal's structure and ground state.", "The gap in r²SCAN is typically 20 to 30% too narrow, by our tests."], "structure": {"cell": {"a": 5.972, "b": 8.351, "c": 10.296, "alpha": 113.63, "beta": 106.68, "gamma": 90.54}, "sites": [["Sr", "2i", 0.1364, 0.4184, 0.3339], ["Sr", "2i", 0.1888, 0.9183, 0.3492], ["Sr", "2i", 0.4712, 0.2716, 0.0147], ["Ca", "2i", 0.3392, 0.3289, 0.6668], ["Bi", "1a", 0, 0, 0], ["Bi", "1c", 0, 0.5, 0], ["Bi", "2i", 0.3388, 0.8408, 0.6713], ["O", "2i", 0.0092, 0.815, 0.5199], ["O", "2i", 0.0084, 0.7924, 0.0692], ["O", "2i", 0.2078, 0.4716, 0.8659], ["O", "2i", 0.1984, 0.8675, 0.8569], ["O", "2i", 0.2847, 0.5755, 0.6197], ["O", "2i", 0.2879, 0.5397, 0.1805], ["O", "2i", 0.308, 0.1535, 0.1761], ["O", "2i", 0.4022, 0.1072, 0.7453], ["O", "2i", 0.498, 0.8077, 0.512]], "relaxed_in": "r²SCAN", "starting_structure": "a guess, made by putting other elements into another crystal's structure, and relaxing or resizing it with learned potentials"}, "values": {"bulk_modulus_GPa": 111, "shear_modulus_GPa": 52.7, "young_modulus_GPa": 137, "poisson_ratio": 0.3, "elastically_stable": true, "elastic_constants_GPa": {"C11": 183, "C12": 59.4, "C13": 84.7, "C22": 190, "C23": 68.5, "C33": 211, "C44": 47.8, "C55": 57.2, "C66": 41.7, "C14": 4.1, "C15": -2.9, "C16": 10.6, "C24": -8.5, "C25": -2.0, "C26": -5.0, "C34": 0.1, "C35": -4.4, "C36": -4.0, "C45": -0.7, "C46": -0.7, "C56": 2.9}, "density_g_per_cm3": 6.44, "hydrostatic_bulk_modulus_GPa": 111, "bulk_modulus_bounds_GPa": [111, 112], "shear_modulus_bounds_GPa": [51.4, 54.1], "universal_anisotropy_index": 0.27, "bulk_over_shear_modulus": 2.11, "young_moduli_along_x_y_z_GPa": [138, 158, 161], "linear_compressibilities_along_x_y_z_per_TPa": [3.31, 3.42, 2.3], "longitudinal_sound_speed_km_per_s": 5.31, "transverse_sound_speed_km_per_s": 2.86, "mean_sound_speed_km_per_s": 3.19, "debye_temperature_K": 387, "minimum_lattice_thermal_conductivity_W_per_m_K": 1.0}, "ground_state": {"method": "r²SCAN", "program": "dft", "energy_above_hull_meV_per_atom": 0, "magnetic_order": "none"}, "run_times": {"this_property": ["r²SCAN relaxation in a fixed cell for the elastic constants, 13 runs (30 atoms, 48 k-points): from 26 s (3 steps) to 48 s (5 steps) on 16 vCPUs, summing to 8.0 min."]}}